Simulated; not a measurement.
{"formula": "Sr13Al14", "space_group": "C2/m", "property": "magnetic ground state among collinear orders", "method": {"name": "r²SCAN", "program": "dft", "known_error": "On metals with no moment on V to Ni or in an f shell in our tests, it told rightly whether a magnet has a net moment or is an antiferromagnet in 4 of 7, gave moments to 7 of 18 that have no magnetic order, and made weak magnets' moments several times too large. Its competing phases and elements may have used any of our builds. Put on one zero, their energies agreed within 0.13 meV per atom in nine of ten, but about one magnetic run in fifty ended in another state."}, "notes": ["The moments are spins alone, and a site's is that within a sphere whose radius is about 0.4 of its atom's shortest bond.", "A label such as Sr3 counts that element's sites, in the structure's order."], "caution": "Some of these results are doubtful; see the notes after them.", "structure": {"cell": {"a": 16.344, "b": 10.233, "c": 10.195, "beta": 108.83}, "sites": [["Sr", "2a", 0, 0, 0], ["Sr", "4i", 0.1975, 0, 0.5843], ["Sr", "4i", 0.4972, 0, 0.3015], ["Sr", "8j", 0.1404, 0.2189, 0.2759], ["Sr", "8j", 0.1473, 0.2021, 0.868], ["Al", "4g", 0, 0.3642, 0], ["Al", "4h", 0, 0.2224, 0.5], ["Al", "4i", 0.0026, 0, 0.6498], ["Al", "4i", 0.267, 0, 0.1651], ["Al", "4i", 0.3443, 0, 0.9411], ["Al", "8j", 0.1546, 0.3684, 0.5844]], "relaxed_in": "r²SCAN", "starting_structure": "a guess, made by putting other elements into another crystal's structure, and relaxing or resizing it with learned potentials"}, "values": {"magnetic_order": "ferromagnetic", "kind_of_order_is_decided_in_this_method": false, "net_moment_μB_per_formula_unit": 1.11, "magnetisation_T": 0.016, "site_moments_μB": {"Sr3": 0.03, "Al1": 0.08}, "spin_polarisation_at_fermi_level_percent": -12, "list_of_orders": [{"order": "parallel spins", "energy_meV_per_magnetic_atom": 0}, {"order": "no moments", "energy_meV_per_magnetic_atom": 18.6}]}, "ground_state": {"method": "r²SCAN", "program": "dft", "energy_above_hull_meV_per_atom": 27}, "notes_on_the_results": {"notes": ["By their coarse meshes of k-points, the list's energies can be several meV off.", "The polarisation is averaged over about 0.1 eV, and is negative since it favours the minority spin.", "The magnetic order is undecided, since a rougher run with opposed spins, which are slight within the atomic spheres, ended near or below parallel spins and wasn't followed up. The values are for the lowest of the other states. DFT often gives a metal weak moments that the real one lacks, so this one's may not be real.", "No state is clearly lower than this one, of those found from six collinear starts. The list's distances and energies, per magnetic atom, are from rougher runs with fewer k-points, on the structure relaxed from parallel spins. With the two compared states relaxed and with the full k-points, the best other state lies 15.4 meV per magnetic atom higher. Most of the moment lies outside the spheres of the atoms that count as magnetic, so these energies aren't couplings between those atoms' spins. One rougher run, whose opposed spins are slight within the atomic spheres, ended 0.6 meV per magnetic atom below parallel spins, and isn't counted among the other states. So parallel spins may lead by less or not at all. The atoms that count as magnetic here are 1/7 of the Al."]}}